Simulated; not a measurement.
{"series": "Adsorption of HCOOH on monoclinic ZrO₂(-111)", "what_changes": "how the surface is ended", "about": "These values are gathered from the members' own records, and the series may have further members that aren't given here. A pair of members is compared in the methods that have both. The methods disagree on it if two put it in opposite orders, each by more than any stated margin, and it's otherwise too close to tell if one is within that margin. Signs are counted likewise. A percentage is null where the mean size is within the margin. Agreement between methods doesn't show that they're right.", "quantities": [{"quantity": "adsorption energy, in eV", "methods_and_checks": ["Plane-wave PAW DFT, with one adsorbate in a periodic slab's cell. A learned potential proposed the poses, r²SCAN+rVV10 relaxed the best, and the other functionals took its lowest structure, which they relaxed again on metals and left as it was elsewhere, so another form may be lower in them. Each value is for the lowest structure found in which the adsorbate stays whole, counted from the clean slab and the free adsorbate, and is negative for binding. A member that reacted in every start, or in effect in its lowest structure, is missing. Reactions weren't searched for and no barrier was calculated, so a member with no remark on a lower product may be only metastable too. Members can also differ in their cell, as each one's coverage shows, and unlike surfaces in their slab's thickness and in how fully they're ended."], "members": [{"member": "bare monoclinic ZrO₂(-111)", "note": "0.8 per nm²; O bonded to the surface's Zr at 2.09 Å; the search also met a lower product of a reaction, at -2.74 eV in r²SCAN+rVV10", "r²SCAN+rVV10": -1.54, "rev-vdW-DF2": -1.22, "RPBE-D3": -0.85, "HSE06-D3": -1.61, "ωB97M-V": -1.59}, {"member": "fluorinated monoclinic ZrO₂(-111), with 18.0 F per nm²", "note": "0.8 per nm²; O bonded to the surface's Zr at 2.23 Å, hydrogen-bonded, with 1 Zr–F bond of the slab opened; counted from a metastable form of the clean slab; its class is unchecked against measurements", "r²SCAN+rVV10": -1.23, "rev-vdW-DF2": -1.03, "RPBE-D3": -0.72, "HSE06-D3": -1.23, "ωB97M-V": -1.24}, {"member": "hydroxylated monoclinic ZrO₂(-111), with 4.5 bridging OH per nm²", "note": "0.8 per nm²; O bonded to the surface's Zr at 2.13 Å, hydrogen-bonded, with 1 Zr–O bond of the slab opened; the search also met a lower product of a reaction, at -2.34 eV in r²SCAN+rVV10; its class is unchecked against measurements", "r²SCAN+rVV10": -1.18, "rev-vdW-DF2": -0.88, "RPBE-D3": -0.52, "HSE06-D3": -1.22, "ωB97M-V": -1.19}], "agreement": {"margin": 0.05, "all methods": {"on_each_member's_sign": {"agree": 3, "disagree": 0}, "on_each_pair's_order": {"agree": 2, "disagree": 0, "too_close_to_tell": 1}}, "rev-vdW-DF2 against r²SCAN+rVV10": {"on_each_member's_sign": {"agree": 3, "disagree": 0}, "on_each_pair's_order": {"agree": 2, "disagree": 0, "too_close_to_tell": 1}, "mean_difference": 0.273, "mean_absolute_difference_as_percent_of_the_mean_size": 20.8, "mean_absolute_difference_in_changes_between_members_as_percent_of_their_mean_size": 33.3}, "RPBE-D3 against r²SCAN+rVV10": {"on_each_member's_sign": {"agree": 3, "disagree": 0}, "on_each_pair's_order": {"agree": 2, "disagree": 0, "too_close_to_tell": 1}, "mean_difference": 0.62, "mean_absolute_difference_as_percent_of_the_mean_size": 47.1, "mean_absolute_difference_in_changes_between_members_as_percent_of_their_mean_size": 50.0}, "HSE06-D3 against r²SCAN+rVV10": {"on_each_member's_sign": {"agree": 3, "disagree": 0}, "on_each_pair's_order": {"agree": 2, "disagree": 0, "too_close_to_tell": 1}, "mean_difference": -0.0367, "mean_absolute_difference_as_percent_of_the_mean_size": 2.8, "mean_absolute_difference_in_changes_between_members_as_percent_of_their_mean_size": 19.4}, "ωB97M-V against r²SCAN+rVV10": {"on_each_member's_sign": {"agree": 3, "disagree": 0}, "on_each_pair's_order": {"agree": 2, "disagree": 0, "too_close_to_tell": 1}, "mean_difference": -0.0233, "mean_absolute_difference_as_percent_of_the_mean_size": 1.8, "mean_absolute_difference_in_changes_between_members_as_percent_of_their_mean_size": 11.1}}}]}